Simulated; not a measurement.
{"series": "The ideal strength of WC-type TaN in tension along [2 -1 -1 0], by pressure", "what_changes": "the hydrostatic pressure", "about": "These values are gathered from the members' own records, and the series may have further members that aren't given here. A pair of members is compared in the methods that have both. The methods disagree on it if two put it in opposite orders, each by more than any stated margin, and it's otherwise too close to tell if one is within that margin. Signs are counted likewise. A percentage is null where the mean size is within the margin. Agreement between methods doesn't show that they're right.", "quantities": [{"quantity": "the peak stress, in GPa", "methods_and_checks": [{"for": ["-2 GPa", "4 GPa", "8 GPa"], "about": "The ideal strength is the first peak of the true stress against the engineering strain, along a path that keeps the cell's periodicity and the symmetry that the load leaves. It is an upper bound for a crystal with no defects, and real ones usually fail far below it. Each functional followed its own path in VASP 6.6.1 (a patched build). Values of this sort haven't been checked against measurements."}, {"for": ["0 GPa"], "about": "The ideal strength is the first peak of the true stress against the engineering strain, along a path that keeps the cell's periodicity and the symmetry that the load leaves. It is an upper bound for a crystal with no defects, and real ones usually fail far below it. Each functional followed its own path in VASP 6.6.1 (a patched build). On the cases calculated so far, the main method missed its check against published measurements, most of them taken from abstracts or at second hand: the limit in tension should be at least the strength of the best whiskers, nanowires and sheets, and was 2.4 times that at the median of 31 axes. But it was over 10% below in 5, mostly fcc metals along [1 1 0], whose measurements are themselves doubtful. Over all, the order was right in 84% of the pairs whose measurements differ by over 30%."}], "members": [{"member": "-2 GPa", "r2SCAN": 66.1, "PBEsol": 64.0, "RPBE": 57.9}, {"member": "0 GPa", "r2SCAN": 67.3, "PBEsol": 64.9, "RPBE": 59.1}, {"member": "4 GPa", "r2SCAN": 69.1, "PBEsol": 66.6, "RPBE": 61.3}, {"member": "8 GPa", "r2SCAN": 70.9, "PBEsol": 68.5, "RPBE": 63.1}], "agreement": {"margin": 0.2, "all methods": {"on_each_member's_sign": {"agree": 4, "disagree": 0}, "on_each_pair's_order": {"agree": 6, "disagree": 0}}, "PBEsol against r2SCAN": {"on_each_member's_sign": {"agree": 4, "disagree": 0}, "on_each_pair's_order": {"agree": 6, "disagree": 0}, "mean_difference": -2.35, "mean_absolute_difference_as_percent_of_the_mean_size": 3.4, "mean_absolute_difference_in_changes_between_members_as_percent_of_their_mean_size": 7.4}, "RPBE against r2SCAN": {"on_each_member's_sign": {"agree": 4, "disagree": 0}, "on_each_pair's_order": {"agree": 6, "disagree": 0}, "mean_difference": -8.0, "mean_absolute_difference_as_percent_of_the_mean_size": 11.7, "mean_absolute_difference_in_changes_between_members_as_percent_of_their_mean_size": 9.9}}}, {"quantity": "the strain at the peak, in per cent", "methods_and_checks": [{"for": ["-2 GPa", "4 GPa", "8 GPa"], "about": "The ideal strength is the first peak of the true stress against the engineering strain, along a path that keeps the cell's periodicity and the symmetry that the load leaves. It is an upper bound for a crystal with no defects, and real ones usually fail far below it. Each functional followed its own path in VASP 6.6.1 (a patched build). Values of this sort haven't been checked against measurements."}, {"for": ["0 GPa"], "about": "The ideal strength is the first peak of the true stress against the engineering strain, along a path that keeps the cell's periodicity and the symmetry that the load leaves. It is an upper bound for a crystal with no defects, and real ones usually fail far below it. Each functional followed its own path in VASP 6.6.1 (a patched build). On the cases calculated so far, the main method missed its check against published measurements, most of them taken from abstracts or at second hand: the limit in tension should be at least the strength of the best whiskers, nanowires and sheets, and was 2.4 times that at the median of 31 axes. But it was over 10% below in 5, mostly fcc metals along [1 1 0], whose measurements are themselves doubtful. Over all, the order was right in 84% of the pairs whose measurements differ by over 30%."}], "members": [{"member": "-2 GPa", "r2SCAN": 25.0, "PBEsol": 25.0, "RPBE": 25.0}, {"member": "0 GPa", "r2SCAN": 25.0, "PBEsol": 25.0, "RPBE": 25.0}, {"member": "4 GPa", "r2SCAN": 25.0, "PBEsol": 22.5, "RPBE": 25.0}, {"member": "8 GPa", "r2SCAN": 22.5, "PBEsol": 23.7, "RPBE": 22.5}], "agreement": {"margin": 2.0, "all methods": {"on_each_member's_sign": {"agree": 4, "disagree": 0}, "on_each_pair's_order": {"agree": 0, "disagree": 0, "too_close_to_tell": 6}}, "PBEsol against r2SCAN": {"on_each_member's_sign": {"agree": 4, "disagree": 0}, "on_each_pair's_order": {"agree": 0, "disagree": 0, "too_close_to_tell": 6}, "mean_difference": -0.325, "mean_absolute_difference_as_percent_of_the_mean_size": 3.8, "mean_absolute_difference_in_changes_between_members_as_percent_of_their_mean_size": null}, "RPBE against r2SCAN": {"on_each_member's_sign": {"agree": 4, "disagree": 0}, "on_each_pair's_order": {"agree": 3, "disagree": 0, "too_close_to_tell": 3}, "mean_difference": 0.0, "mean_absolute_difference_as_percent_of_the_mean_size": 0.0, "mean_absolute_difference_in_changes_between_members_as_percent_of_their_mean_size": null}}}]}